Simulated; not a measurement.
{"series": "Adsorption of the halogens on hydroxylated α-Al₂O₃(0001), with 15.3 bridging OH per nm²", "what_changes": "the halogen", "about": "These values are gathered from the members' own records, and the series may have further members that aren't given here. A pair of members is compared in the methods that have both. The methods disagree on it if two put it in opposite orders, each by more than any stated margin, and it's otherwise too close to tell if one is within that margin. Signs are counted likewise. A percentage is null where the mean size is within the margin. Agreement between methods doesn't show that they're right.", "quantities": [{"quantity": "adsorption energy, in eV", "methods_and_checks": ["Plane-wave PAW DFT, with one adsorbate in a periodic slab's cell. A learned potential proposed the poses, r²SCAN+rVV10 relaxed the best, and the other functionals took its lowest structure, which they relaxed again on metals and left as it was elsewhere, so another form may be lower in them. Each value is for the lowest structure found in which the adsorbate stays whole, counted from the clean slab and the free adsorbate, and is negative for binding. A member that reacted in every start, or in effect in its lowest structure, is missing. Reactions weren't searched for and no barrier was calculated, so a member with no remark on a lower product may be only metastable too. Members can also differ in their cell, as each one's coverage shows, and unlike surfaces in their slab's thickness and in how fully they're ended."], "members": [{"member": "Cl2", "note": "0.7 per nm²; Cl partly bonded to the surface's O at 2.29 Å, hydrogen-bonded; its class is unchecked against measurements", "r²SCAN+rVV10": -0.63, "rev-vdW-DF2": -0.63, "RPBE-D3": -0.6, "HSE06-D3": -0.53, "ωB97M-V": -0.37}, {"member": "Br2", "note": "0.7 per nm²; Br partly bonded to the surface's O at 2.35 Å, hydrogen-bonded; its class is unchecked against measurements", "r²SCAN+rVV10": -0.78, "rev-vdW-DF2": -0.75, "RPBE-D3": -0.76, "HSE06-D3": -0.74, "ωB97M-V": -0.53}, {"member": "I2", "note": "0.7 per nm²; I partly bonded to the surface's O at 2.52 Å, hydrogen-bonded; its class is unchecked against measurements", "r²SCAN+rVV10": -0.81, "rev-vdW-DF2": -0.76, "RPBE-D3": -0.8, "HSE06-D3": -0.87, "ωB97M-V": -0.65}], "agreement": {"margin": 0.05, "all methods": {"on_each_member's_sign": {"agree": 3, "disagree": 0}, "on_each_pair's_order": {"agree": 2, "disagree": 0, "too_close_to_tell": 1}}, "rev-vdW-DF2 against r²SCAN+rVV10": {"on_each_member's_sign": {"agree": 3, "disagree": 0}, "on_each_pair's_order": {"agree": 2, "disagree": 0, "too_close_to_tell": 1}, "mean_difference": 0.0267, "mean_absolute_difference_as_percent_of_the_mean_size": 3.6, "mean_absolute_difference_in_changes_between_members_as_percent_of_their_mean_size": 27.8}, "RPBE-D3 against r²SCAN+rVV10": {"on_each_member's_sign": {"agree": 3, "disagree": 0}, "on_each_pair's_order": {"agree": 2, "disagree": 0, "too_close_to_tell": 1}, "mean_difference": 0.02, "mean_absolute_difference_as_percent_of_the_mean_size": 2.7, "mean_absolute_difference_in_changes_between_members_as_percent_of_their_mean_size": 11.1}, "HSE06-D3 against r²SCAN+rVV10": {"on_each_member's_sign": {"agree": 3, "disagree": 0}, "on_each_pair's_order": {"agree": 2, "disagree": 0, "too_close_to_tell": 1}, "mean_difference": 0.0267, "mean_absolute_difference_as_percent_of_the_mean_size": 9.0, "mean_absolute_difference_in_changes_between_members_as_percent_of_their_mean_size": 88.9}, "ωB97M-V against r²SCAN+rVV10": {"on_each_member's_sign": {"agree": 3, "disagree": 0}, "on_each_pair's_order": {"agree": 2, "disagree": 0, "too_close_to_tell": 1}, "mean_difference": 0.223, "mean_absolute_difference_as_percent_of_the_mean_size": 30.2, "mean_absolute_difference_in_changes_between_members_as_percent_of_their_mean_size": 55.6}}}]}